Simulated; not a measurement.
{"material": "P6/mmm LaCu₂(10-10) on Imma Zn₂SnO₄(010) [spinel (110)]", "family": "metals on semiconductors and insulators", "design": {"substrate": "Zn2SnO4", "film": "LaCu2", "fit": 1}, "method": "One abrupt interface between two stoichiometric slabs in vacuum, at 0 K, with the film strained to the substrate. Indices are on the axes of each space group's standard setting. Each crystal was relaxed beforehand in r²SCAN+rVV10 in VASP. The learned potential PET-MAD ranked its faces and endings, and with D3 chose the arrangement, and but for magnetic metals and some other magnets set the film's thinning and inner displacements and each slab's far face, which DFT holds as they are. r²SCAN+rVV10 in our DFT code (PAW, 480 eV, dipole correction) relaxed up to 6 Å on each side of the interface, and the same atoms of each slab alone, for up to three pairs of endings. The values are those of the pair with the highest work of separation less the cost of its two cuts, which is the potential's less what the bare slabs gain in DFT. Band edges are those of the unstrained bulk crystals in HSE06, plus any spin–orbit shift from r²SCAN in VASP, lined up by the atoms' potentials in each slab's middle, and followed to the interface along any field there.", "check_against_measurements": {"summary": "The barriers were compared with published measurements on 249 pairs, whatever face was measured and with a pair's two barriers related by its measured gap, and were 0.45 eV off for electrons and 0.53 for holes (root mean square), with the largest misses on wide gaps. Their differences between two substrates under one metal beat predicting none, though for electrons only narrowly without the gaps of over 5 eV, but those between two metals on one substrate didn't: they were 0.44 eV off against 0.38, though 70% of those measured at 0.2 eV or more had the right sign. The works were compared with those of 62 pairs, mostly from liquid drops on ceramics or glass and then raised by 28% (the median by which the solid metals' calculated surface energies exceed their liquids' measured surface tensions), and were 0.76 J/m² too high on average, most of all on nitrides, SiC and diamond, and their differences were worse than predicting none (1.04 against 0.54 J/m²). The dipole is unchecked. Where two metals' barriers were calculated to differ by 0.65 eV or more, the measured difference was typically a third of that, so a ranking of metals is the calculation's, and may not hold in real contacts. The 25 electron barriers that were calculated at 0.6 eV or less, with 1.5 eV or more for holes, were 0.5 eV too low on average. About a fifth of the library was added after this comparison: most of its magnets, ordered alloys and semimetals, every crystal of over 24 atoms, and those with Pr, Nd or a noble gas. Eleven electron barriers with those metals, seven of them Cr's, were then 0.77 eV off, or 0.43 without Cr on BN, which was 2.2 eV too low. Three more were stopped unfinished.", "properties": {"electron barrier": {"bar": "missed, with an error in a change of substrate of 0.63 eV, against a bar of 0.40 and 1.31 for predicting no change", "least_change_taken_as_resolved": "0.65 eV"}, "hole barrier": {"bar": "missed, with an error in a change of substrate of 0.80 eV, against a bar of 0.40 and 1.71 for predicting no change", "least_change_taken_as_resolved": "0.8 eV"}}, "failed": {"a barrier's change between two metals on one substrate": "an error of 0.44 eV, against a bar of 0.40 and 0.38 for predicting no change", "work of separation": "an error in a change of 1.04 J/m², against a bar of 0.45 and 0.54 for predicting no change"}}, "known_limit": "Against measurements of liquid metals on crystals with a gap, this method's works of separation did worse than predicting no change. They are those of ideal, clean faces, and can be many times the measured ones, above all on diamond, SiC and nitrides. Our DFT code often warns that a k-mesh, which is shifted off Γ, lacks the crystal's symmetry. For 107 bulk crystals with that warning, the HSE06 gaps were within 0.1 eV of VASP's. Its effect on the slabs is untested.", "warnings": ["Zn₂SnO₄ is a small ordered cell, which stands for a crystal whose mixed atoms are usually disordered. Its gap and band edges may differ from a random one's by a few tenths of an eV.", "Nothing tests how far the two crystals would react in time, or whether this interface could be grown. Other faces, endings or oxygen contents can give very different values."], "caution": "Some of these results are doubtful; see the notes after them.", "substrate": {"formula": "Zn2SnO4", "space_group": "Imma", "lattice_lengths_A": [5.984, 6.236, 8.66], "face": "(010)", "cells_in_the_ending": 1, "outer_planes_before_relaxing": "Sn₂O₄, Zn₄O₄ at 1.7 Å", "on_the_relaxed_bare_face": "each element's outermost atom lies at a depth of 0.0 Å for O, 0.2 Å for Sn and 1.5 Å for Zn", "hse06_gap_eV": 2.82, "r2scan_rvv10_gap_without_spin_orbit_coupling_eV": 1.53, "spin_orbit_coupling_included": true, "bare_ionisation_energy_eV": 7.07, "bare_electron_affinity_eV": 4.26}, "film": {"formula": "LaCu2", "space_group": "P6/mmm", "lattice_lengths_A": [4.283, 4.283, 3.848], "face": "(10-10)", "cells_in_the_ending": 1, "outer_planes_before_relaxing": "La, Cu at 1.2 Å, Cu at 2.5 Å", "on_the_relaxed_bare_face": "each element's outermost atom lies at a depth of 0.0 Å for La and 0.9 Å for Cu", "note": "The lattice lengths are the unstrained crystal's, and the bare levels the strained film's.", "bare_work_function_eV": 2.77}, "fit": "6 cells of LaCu₂(10-10) on 2 of Zn₂SnO₄(010), with [1-210] along [001], in 103.6 Å² and 296 atoms; the film is strained by +3.7% and +1.1% in the plane and −2.5% along its normal", "values": {"electron_barrier_eV": -0.18, "hole_barrier_eV": 3.0, "work_of_separation_J_per_m2": 3.58, "shortest_distance_across_A": 2.22, "interface_dipole_eV": -1.31}, "standard_errors": {"electron_barrier_eV": 0.2, "hole_barrier_eV": 0.2, "interface_dipole_eV": 0.2}, "definitions": {"electron_barrier_eV": "The substrate's conduction edge less the Fermi level.", "hole_barrier_eV": "The Fermi level less the substrate's valence edge.", "work_of_separation_J_per_m2": "The energy to part the interface into two relaxed slabs, with the film still strained.", "shortest_distance_across_A": "The shortest distance between an atom of the substrate and one of the film.", "interface_dipole_eV": "How far joining raises the film's levels against the substrate's, from where a common vacuum level puts them.", "standard_errors": "Rough allowances for tied endings, a field in a slab, charge in r²SCAN's bands or a semimetal's gap on the k-mesh. They aren't statistical, and leave out the method's own error."}, "search": ["the learned potential PET-MAD, with D3's dispersion, relaxed 48 placings of 6 pairs of endings, and has a work of separation of 3.76 J/m² for this one", "Zn₂SnO₄ ends, before relaxing and in one cell of its face, in Sn₂O₄, Zn₄O₄ at 1.7 Å", "LaCu₂ ends, before relaxing and in one cell of its face, in La, Cu at 1.2 Å, Cu at 2.5 Å", "Zn₂SnO₄'s indices are on its ordered cell's axes, and its (010) is the (110) face of its parent spinel"], "other_endings": ["in the same DFT with LaCu₂ ending in Cu, La at 1.2 Å, Cu at 2.5 Å, which ranks 0.45 J/m² behind: electron barrier −0.16 eV, hole barrier 2.98 eV, dipole −0.07 eV and work of separation 3.07 J/m², with a bare work function of 4.03 eV for LaCu₂ and Cu–O nearest across (its joined cell's furthest atom, of O, moved 1.58 Å; less sure, for charge in r²SCAN's own bands, a negative barrier, a rearranged joined cell and the start of a reaction or of mixing)", "in the same DFT with LaCu₂ ending in Cu, Cu at 1.2 Å, La at 2.5 Å, which ranks 0.92 J/m² behind: electron barrier 0.17 eV, hole barrier 2.65 eV, dipole −0.46 eV and work of separation 2.64 J/m², with a bare work function of 3.97 eV for LaCu₂ and Cu–O nearest across (its joined cell's furthest atom, of Cu, moved 2.30 Å; less sure, for charge in r²SCAN's own bands, a rearranged joined cell and a rearranged bare slab)"], "bonding": "shortest distance across 2.22 Å (La–O, the film's atom first); contacts within 1.17 times their covalent radii and 0.7 Å of both atoms' shortest: La–O 11.6 per nm² at 2.22–2.92 Å, Cu–Sn 2.9 per nm² at 2.89–3.13 Å", "structure": {"cell_A": [[0.0, 8.66, 0.0], [-11.969, 0.0, 0.0], [0.0, 0.0, 51.84]], "symbols": "Zn Zn Zn Zn O O O O O O Sn Sn O O Zn Zn Zn Zn O O O O O O Sn Sn O O Zn Zn Zn Zn O O O O O O Sn Sn O O Zn Zn Zn Zn O O O O O O Sn Sn O O Zn Zn Zn Zn O O O O O O Sn Sn O O Zn Zn Zn Zn O O O O O O Sn Sn O O Zn Zn Zn Zn O O O O O O Sn Sn O O Zn Zn Zn Zn O O O O O O Sn Sn O O Zn Zn Zn Zn O O O O O O Sn Sn O O Zn Zn Zn Zn O O O O O O Sn Sn O O Zn Zn Zn Zn O O O O O O Sn Sn O O Zn Zn Zn Zn O O O O O O Sn Sn O O Zn Zn Zn Zn O O O O O O Sn Sn O O Zn Zn Zn Zn O O O O O O Sn Sn O O Zn Zn Zn Zn O O O O O O Sn Sn O O Zn Zn Zn Zn O O O O O O Sn Sn O O Cu Cu La Cu Cu La Cu Cu La Cu Cu La Cu Cu La Cu Cu La Cu Cu La Cu Cu La Cu Cu La Cu Cu La Cu Cu La Cu Cu La Cu Cu La Cu Cu La Cu Cu La Cu Cu La Cu Cu La Cu Cu La Cu Cu La Cu Cu La Cu Cu La Cu Cu La Cu Cu La Cu Cu La", "substrate_atoms": 224, "positions_from_the_learned_potential_A": [[-4.49, 6.5, 7.05], [-1.5, 6.49, 7.05], [-5.98, 3.57, 7.24], [-2.99, 0.75, 7.24], [-4.53, 8.42, 6.81], [-4.45, 4.57, 6.81], [-1.46, 8.42, 6.81], [-1.54, 4.57, 6.81], [-2.99, 6.36, 8.36], [-5.98, 6.63, 8.36], [-2.99, 4.29, 8.2], [-5.98, 0.03, 8.2], [-2.99, 2.26, 8.39], [-5.99, 2.07, 8.39], [-1.5, 2.16, 9.9], [-4.49, 2.16, 9.9], [-2.99, 7.51, 9.94], [-5.98, 5.48, 9.94], [-1.6, 4.27, 9.85], [-1.39, 0.06, 9.85], [-4.38, 4.27, 9.85], [-4.59, 0.06, 9.85], [-5.99, 2.04, 11.33], [-2.99, 2.29, 11.33], [-5.98, 0.0, 11.41], [-2.99, 4.33, 11.41], [-5.98, 6.62, 11.51], [-2.99, 6.37, 11.51], [-4.49, 6.49, 12.97], [-1.5, 6.49, 12.97], [-5.98, 3.11, 12.97], [-2.99, 1.22, 12.97], [-4.59, 8.65, 12.97], [-4.39, 4.34, 12.97], [-1.4, 8.65, 12.97], [-1.59, 4.34, 12.97], [-2.99, 6.37, 14.42], [0.0, 6.62, 14.42], [-2.99, 4.33, 14.53], [-0.0, 0.0, 14.53], [-2.99, 2.29, 14.63], [0.0, 2.04, 14.63], [-1.5, 2.16, 16.09], [-4.49, 2.16, 16.09], [-2.99, 7.44, 16.09], [-5.98, 5.55, 16.09], [-1.59, 4.32, 16.09], [-1.4, 0.01, 16.09], [-4.39, 4.32, 16.09], [-4.59, 0.01, 16.09], [-5.98, 2.04, 17.54], [-2.99, 2.29, 17.54], [-5.98, 0.0, 17.64], [-2.99, 4.33, 17.64], [0.0, 6.62, 17.75], [-2.99, 6.37, 17.75], [-4.49, 6.49, 19.2], [-1.5, 6.49, 19.2], [0.0, 3.11, 19.2], [-2.99, 1.22, 19.2], [-4.59, 8.65, 19.2], [-4.39, 4.34, 19.2], [-1.4, 8.65, 19.2], [-1.59, 4.34, 19.2], [-2.99, 6.37, 20.66], [0.0, 6.62, 20.66], [-2.99, 4.33, 20.76], [-5.98, 0.0, 20.76], [-2.99, 2.29, 20.87], [-5.98, 2.04, 20.87], [-1.5, 2.16, 22.32], [-4.49, 2.16, 22.32], [-2.99, 7.44, 22.32], [-5.98, 5.55, 22.32], [-1.59, 4.32, 22.32], [-1.4, 0.01, 22.32], [-4.39, 4.32, 22.32], [-4.59, 0.01, 22.32], [-5.98, 2.04, 23.78], [-2.99, 2.29, 23.78], [-5.98, 0.0, 23.88], [-2.99, 4.33, 23.88], [-5.98, 6.62, 23.99], [-2.99, 6.37, 23.99], [-4.52, 6.49, 25.4], [-1.48, 6.49, 25.37], [-6.0, 3.07, 25.44], [-3.0, 1.21, 25.39], [-4.62, 8.65, 25.5], [-4.42, 4.33, 25.42], [-1.4, 8.65, 25.46], [-1.58, 4.33, 25.42], [-3.0, 6.34, 26.82], [-11.96, 6.64, 26.83], [-3.01, 4.28, 26.91], [-6.05, 8.66, 27.04], [-3.01, 2.25, 27.08], [-6.02, 2.07, 27.2], [-1.43, 2.22, 28.44], [-4.49, 2.22, 28.58], [-3.03, 7.72, 28.08], [-5.94, 5.5, 28.58], [-1.54, 4.34, 28.38], [-1.44, 0.04, 28.5], [-4.33, 4.32, 28.51], [-4.6, 0.04, 28.55], [-5.5, 2.05, 30.43], [-2.8, 2.5, 29.9], [-5.65, 8.49, 30.33], [-2.8, 4.54, 29.97], [-0.27, 6.37, 30.1], [-3.6, 8.47, 31.11], [-10.47, 6.5, 7.05], [-7.48, 6.49, 7.05], [-11.97, 3.57, 7.24], [-8.98, 0.75, 7.24], [-10.52, 8.42, 6.81], [-10.43, 4.57, 6.81], [-7.44, 8.42, 6.81], [-7.52, 4.57, 6.81], [-8.98, 6.36, 8.36], [-11.97, 6.63, 8.36], [-8.97, 4.29, 8.2], [-11.97, 0.03, 8.2], [-8.98, 2.26, 8.39], [-0.0, 2.07, 8.39], [-7.48, 2.16, 9.9], [-10.47, 2.16, 9.9], [-8.98, 7.51, 9.94], [-11.97, 5.48, 9.94], [-7.58, 4.27, 9.85], [-7.38, 0.06, 9.85], [-10.37, 4.27, 9.85], [-10.58, 0.06, 9.85], [-0.0, 2.04, 11.33], [-8.98, 2.29, 11.33], [0.0, 0.0, 11.41], [-8.98, 4.33, 11.41], [-11.97, 6.62, 11.51], [-8.98, 6.37, 11.51], [-10.47, 6.49, 12.97], [-7.48, 6.49, 12.97], [0.0, 3.11, 12.97], [-8.98, 1.22, 12.97], [-10.57, 8.65, 12.97], [-10.38, 4.34, 12.97], [-7.38, 8.65, 12.97], [-7.58, 4.34, 12.97], [-8.98, 6.37, 14.42], [-5.98, 6.62, 14.42], [-8.98, 4.33, 14.53], [-5.98, 0.0, 14.53], [-8.98, 2.29, 14.63], [-5.98, 2.04, 14.63], [-7.48, 2.16, 16.09], [-10.47, 2.16, 16.09], [-8.98, 7.44, 16.09], [-11.97, 5.55, 16.09], [-7.58, 4.32, 16.09], [-7.38, 0.01, 16.09], [-10.38, 4.32, 16.09], [-10.57, 0.01, 16.09], [0.0, 2.04, 17.54], [-8.98, 2.29, 17.54], [0.0, 0.0, 17.64], [-8.98, 4.33, 17.64], [-5.98, 6.62, 17.75], [-8.98, 6.37, 17.75], [-10.47, 6.49, 19.2], [-7.48, 6.49, 19.2], [-5.98, 3.11, 19.2], [-8.98, 1.22, 19.2], [-10.57, 8.65, 19.2], [-10.38, 4.34, 19.2], [-7.38, 8.65, 19.2], [-7.58, 4.34, 19.2], [-8.98, 6.37, 20.66], [-5.98, 6.62, 20.66], [-8.98, 4.33, 20.76], [0.0, 0.0, 20.76], [-8.98, 2.29, 20.87], [-11.97, 2.04, 20.87], [-7.48, 2.16, 22.32], [-10.47, 2.16, 22.32], [-8.98, 7.44, 22.32], [0.0, 5.55, 22.32], [-7.58, 4.32, 22.32], [-7.38, 0.01, 22.32], [-10.38, 4.32, 22.32], [-10.57, 0.01, 22.32], [-11.97, 2.04, 23.78], [-8.98, 2.29, 23.78], [0.0, 0.0, 23.88], [-8.98, 4.33, 23.88], [-11.97, 6.62, 23.99], [-8.98, 6.37, 23.99], [-10.45, 6.49, 25.41], [-7.48, 6.5, 25.44], [-11.94, 3.12, 25.4], [-8.97, 1.24, 25.41], [-10.54, 8.65, 25.43], [-10.35, 4.35, 25.48], [-7.4, 8.66, 25.46], [-7.57, 4.34, 25.48], [-8.97, 6.38, 26.96], [-5.99, 6.61, 26.95], [-8.94, 4.35, 27.04], [-11.92, 0.0, 26.97], [-8.99, 2.29, 27.13], [-11.93, 2.04, 27.07], [-7.57, 2.07, 28.53], [-10.45, 2.09, 28.54], [-8.97, 7.51, 28.6], [-11.92, 5.52, 28.38], [-7.61, 4.32, 28.73], [-7.36, 0.03, 28.63], [-10.36, 4.3, 28.59], [-10.66, 8.62, 28.62], [-11.93, 2.09, 29.94], [-8.9, 2.19, 30.14], [-0.23, 8.51, 30.15], [-9.12, 4.39, 30.24], [-5.49, 6.28, 30.41], [-9.06, 6.56, 30.38], [-1.32, 8.6, 45.03], [-1.32, 2.11, 44.04], [-11.29, 8.61, 42.84], [-1.33, 6.45, 41.62], [-1.32, 8.61, 40.45], [-11.3, 6.45, 39.23], [-1.32, 8.61, 38.02], [-1.32, 2.12, 36.81], [-11.31, 8.61, 35.64], [-1.28, 6.46, 34.38], [-1.06, 8.6, 33.19], [-11.13, 6.35, 32.08], [-1.32, 4.27, 45.03], [-1.32, 6.44, 44.04], [-11.29, 4.28, 42.84], [-1.33, 2.12, 41.62], [-1.32, 4.28, 40.45], [-11.3, 2.12, 39.23], [-1.32, 4.28, 38.02], [-1.32, 6.44, 36.82], [-11.27, 4.27, 35.6], [-1.29, 2.08, 34.35], [-1.28, 4.27, 33.29], [-11.16, 2.19, 32.03], [-5.31, 8.6, 45.03], [-5.31, 2.11, 44.04], [-3.32, 8.61, 42.84], [-5.32, 6.45, 41.62], [-5.31, 8.61, 40.45], [-3.32, 6.45, 39.23], [-5.31, 8.61, 38.02], [-5.29, 2.12, 36.85], [-3.3, 8.63, 35.63], [-5.37, 6.44, 34.48], [-5.65, 8.57, 33.34], [-3.45, 6.57, 32.22], [-5.31, 4.27, 45.03], [-5.31, 6.44, 44.04], [-3.32, 4.28, 42.84], [-5.32, 2.12, 41.62], [-5.31, 4.28, 40.45], [-3.32, 2.12, 39.23], [-5.31, 4.28, 38.02], [-5.3, 6.44, 36.88], [-3.3, 4.26, 35.64], [-5.37, 2.06, 34.43], [-5.38, 4.25, 33.42], [-3.45, 1.9, 31.97], [-9.3, 8.6, 45.03], [-9.3, 2.11, 44.04], [-7.3, 8.61, 42.84], [-9.31, 6.45, 41.62], [-9.3, 8.61, 40.45], [-7.31, 6.45, 39.23], [-9.3, 8.61, 38.02], [-9.32, 2.11, 36.85], [-7.33, 8.6, 35.71], [-9.2, 6.4, 34.43], [-9.25, 8.61, 33.38], [-7.29, 6.4, 31.96], [-9.3, 4.27, 45.03], [-9.3, 6.44, 44.04], [-7.3, 4.28, 42.84], [-9.31, 2.12, 41.62], [-9.3, 4.28, 40.45], [-7.31, 2.12, 39.23], [-9.3, 4.28, 38.02], [-9.32, 6.45, 36.86], [-7.34, 4.26, 35.66], [-9.22, 2.15, 34.42], [-9.15, 4.27, 33.17], [-7.31, 2.09, 31.89]], "relaxed_positions_A": [[-4.49, 6.5, 7.05], [-1.5, 6.49, 7.05], [-5.98, 3.57, 7.24], [-2.99, 0.75, 7.24], [-4.53, 8.42, 6.81], [-4.45, 4.57, 6.81], [-1.46, 8.42, 6.81], [-1.54, 4.57, 6.81], [-2.99, 6.36, 8.36], [-5.98, 6.63, 8.36], [-2.99, 4.29, 8.2], [-5.98, 0.03, 8.2], [-2.99, 2.26, 8.39], [-5.99, 2.07, 8.39], [-1.5, 2.16, 9.9], [-4.49, 2.16, 9.9], [-2.99, 7.51, 9.94], [-5.98, 5.48, 9.94], [-1.6, 4.27, 9.85], [-1.39, 0.06, 9.85], [-4.38, 4.27, 9.85], [-4.59, 0.06, 9.85], [-5.99, 2.04, 11.33], [-2.99, 2.29, 11.33], [-5.98, 0.0, 11.41], [-2.99, 4.33, 11.41], [-5.98, 6.62, 11.51], [-2.99, 6.37, 11.51], [-4.49, 6.49, 12.97], [-1.5, 6.49, 12.97], [-5.98, 3.11, 12.97], [-2.99, 1.22, 12.97], [-4.59, 8.65, 12.97], [-4.39, 4.34, 12.97], [-1.4, 8.65, 12.97], [-1.59, 4.34, 12.97], [-2.99, 6.37, 14.42], [0.0, 6.62, 14.42], [-2.99, 4.33, 14.53], [0.0, 0.0, 14.53], [-2.99, 2.29, 14.63], [0.0, 2.04, 14.63], [-1.5, 2.16, 16.09], [-4.49, 2.16, 16.09], [-2.99, 7.44, 16.09], [-5.98, 5.55, 16.09], [-1.59, 4.32, 16.09], [-1.4, 0.01, 16.09], [-4.39, 4.32, 16.09], [-4.59, 0.01, 16.09], [-5.98, 2.04, 17.54], [-2.99, 2.29, 17.54], [-5.98, 0.0, 17.64], [-2.99, 4.33, 17.64], [0.0, 6.62, 17.75], [-2.99, 6.37, 17.75], [-4.49, 6.49, 19.2], [-1.5, 6.49, 19.2], [0.0, 3.11, 19.2], [-2.99, 1.22, 19.2], [-4.59, 8.65, 19.2], [-4.39, 4.34, 19.2], [-1.4, 8.65, 19.2], [-1.59, 4.34, 19.2], [-2.99, 6.37, 20.66], [0.0, 6.62, 20.66], [-2.99, 4.33, 20.76], [-5.98, 0.0, 20.76], [-2.99, 2.29, 20.87], [-5.98, 2.04, 20.87], [-1.5, 2.16, 22.32], [-4.49, 2.16, 22.32], [-2.99, 7.44, 22.32], [-5.98, 5.55, 22.32], [-1.59, 4.32, 22.32], [-1.4, 0.01, 22.32], [-4.39, 4.32, 22.32], [-4.59, 0.01, 22.32], [-5.98, 2.04, 23.78], [-2.99, 2.29, 23.78], [-5.98, 0.0, 23.88], [-2.99, 4.33, 23.88], [-5.98, 6.62, 23.99], [-2.99, 6.37, 23.99], [-4.52, 6.49, 25.42], [-1.48, 6.49, 25.4], [-6.0, 3.09, 25.45], [-3.0, 1.2, 25.41], [-4.62, 8.65, 25.47], [-4.41, 4.33, 25.41], [-1.39, 8.65, 25.45], [-1.59, 4.33, 25.41], [-3.0, 6.35, 26.82], [-11.96, 6.64, 26.83], [-3.0, 4.29, 26.93], [-6.06, 8.66, 27.03], [-3.0, 2.26, 27.07], [-6.02, 2.06, 27.17], [-1.41, 2.24, 28.46], [-4.49, 2.23, 28.58], [-3.02, 7.71, 28.13], [-5.96, 5.47, 28.57], [-1.53, 4.35, 28.37], [-1.44, 0.05, 28.49], [-4.32, 4.33, 28.49], [-4.6, 0.03, 28.49], [-5.55, 2.03, 30.32], [-2.82, 2.53, 29.9], [-5.6, 8.46, 30.31], [-2.79, 4.58, 29.99], [-0.33, 6.4, 30.08], [-3.55, 8.42, 30.96], [-10.47, 6.5, 7.05], [-7.48, 6.49, 7.05], [-11.97, 3.57, 7.24], [-8.98, 0.75, 7.24], [-10.52, 8.42, 6.81], [-10.43, 4.57, 6.81], [-7.44, 8.42, 6.81], [-7.52, 4.57, 6.81], [-8.98, 6.36, 8.36], [-11.97, 6.63, 8.36], [-8.97, 4.29, 8.2], [-11.97, 0.03, 8.2], [-8.98, 2.26, 8.39], [-0.0, 2.07, 8.39], [-7.48, 2.16, 9.9], [-10.47, 2.16, 9.9], [-8.98, 7.51, 9.94], [-11.97, 5.48, 9.94], [-7.58, 4.27, 9.85], [-7.38, 0.06, 9.85], [-10.37, 4.27, 9.85], [-10.58, 0.06, 9.85], [-0.0, 2.04, 11.33], [-8.98, 2.29, 11.33], [0.0, 0.0, 11.41], [-8.98, 4.33, 11.41], [-11.97, 6.62, 11.51], [-8.98, 6.37, 11.51], [-10.47, 6.49, 12.97], [-7.48, 6.49, 12.97], [0.0, 3.11, 12.97], [-8.98, 1.22, 12.97], [-10.57, 8.65, 12.97], [-10.38, 4.34, 12.97], [-7.38, 8.65, 12.97], [-7.58, 4.34, 12.97], [-8.98, 6.37, 14.42], [-5.98, 6.62, 14.42], [-8.98, 4.33, 14.53], [-5.98, 0.0, 14.53], [-8.98, 2.29, 14.63], [-5.98, 2.04, 14.63], [-7.48, 2.16, 16.09], [-10.47, 2.16, 16.09], [-8.98, 7.44, 16.09], [-11.97, 5.55, 16.09], [-7.58, 4.32, 16.09], [-7.38, 0.01, 16.09], [-10.38, 4.32, 16.09], [-10.57, 0.01, 16.09], [0.0, 2.04, 17.54], [-8.98, 2.29, 17.54], [0.0, 0.0, 17.64], [-8.98, 4.33, 17.64], [-5.98, 6.62, 17.75], [-8.98, 6.37, 17.75], [-10.47, 6.49, 19.2], [-7.48, 6.49, 19.2], [-5.98, 3.11, 19.2], [-8.98, 1.22, 19.2], [-10.57, 8.65, 19.2], [-10.38, 4.34, 19.2], [-7.38, 8.65, 19.2], [-7.58, 4.34, 19.2], [-8.98, 6.37, 20.66], [-5.98, 6.62, 20.66], [-8.98, 4.33, 20.76], [0.0, 0.0, 20.76], [-8.98, 2.29, 20.87], [-11.97, 2.04, 20.87], [-7.48, 2.16, 22.32], [-10.47, 2.16, 22.32], [-8.98, 7.44, 22.32], [0.0, 5.55, 22.32], [-7.58, 4.32, 22.32], [-7.38, 0.01, 22.32], [-10.38, 4.32, 22.32], [-10.57, 0.01, 22.32], [-11.97, 2.04, 23.78], [-8.98, 2.29, 23.78], [0.0, 0.0, 23.88], [-8.98, 4.33, 23.88], [-11.97, 6.62, 23.99], [-8.98, 6.37, 23.99], [-10.44, 6.49, 25.44], [-7.49, 6.49, 25.46], [-11.94, 3.12, 25.42], [-8.98, 1.23, 25.43], [-10.55, 8.65, 25.42], [-10.35, 4.35, 25.47], [-7.4, 8.65, 25.43], [-7.58, 4.34, 25.46], [-8.97, 6.38, 26.95], [-5.99, 6.61, 26.92], [-8.94, 4.34, 27.06], [-11.92, 0.0, 26.99], [-8.99, 2.28, 27.12], [-11.92, 2.04, 27.06], [-7.54, 2.08, 28.54], [-10.43, 2.08, 28.57], [-8.98, 7.51, 28.63], [-11.9, 5.51, 28.4], [-7.6, 4.3, 28.67], [-7.35, 0.02, 28.61], [-10.34, 4.3, 28.59], [-10.67, 8.61, 28.63], [-11.92, 2.1, 29.92], [-8.88, 2.19, 30.1], [-0.28, 8.53, 30.18], [-9.09, 4.37, 30.29], [-5.56, 6.3, 30.32], [-9.07, 6.56, 30.37], [-1.32, 8.6, 45.03], [-1.32, 2.11, 44.04], [-11.29, 8.61, 42.84], [-1.33, 6.45, 41.62], [-1.32, 8.61, 40.45], [-11.3, 6.45, 39.24], [-1.32, 8.61, 38.02], [-1.33, 2.12, 36.82], [-11.27, 8.62, 35.7], [-1.24, 6.46, 34.4], [-1.05, 8.6, 33.21], [-11.13, 6.31, 32.03], [-1.32, 4.27, 45.03], [-1.32, 6.44, 44.04], [-11.29, 4.28, 42.84], [-1.33, 2.12, 41.62], [-1.32, 4.28, 40.45], [-11.3, 2.12, 39.24], [-1.32, 4.28, 38.02], [-1.32, 6.44, 36.83], [-11.29, 4.28, 35.61], [-1.29, 2.08, 34.37], [-1.34, 4.26, 33.26], [-11.18, 2.24, 32.02], [-5.31, 8.6, 45.03], [-5.31, 2.11, 44.04], [-3.31, 8.61, 42.84], [-5.32, 6.45, 41.62], [-5.31, 8.61, 40.45], [-3.32, 6.45, 39.24], [-5.31, 8.61, 38.02], [-5.3, 2.12, 36.85], [-3.3, 8.62, 35.65], [-5.4, 6.42, 34.47], [-5.55, 8.57, 33.36], [-3.38, 6.61, 32.25], [-5.31, 4.27, 45.03], [-5.31, 6.44, 44.04], [-3.31, 4.28, 42.84], [-5.32, 2.12, 41.62], [-5.31, 4.28, 40.45], [-3.32, 2.12, 39.24], [-5.31, 4.28, 38.02], [-5.31, 6.45, 36.87], [-3.32, 4.26, 35.64], [-5.38, 2.07, 34.42], [-5.34, 4.24, 33.38], [-3.39, 1.84, 31.95], [-9.3, 8.6, 45.03], [-9.3, 2.11, 44.04], [-7.3, 8.61, 42.84], [-9.31, 6.45, 41.62], [-9.3, 8.61, 40.45], [-7.31, 6.45, 39.24], [-9.3, 8.61, 38.02], [-9.31, 2.13, 36.84], [-7.35, 8.61, 35.7], [-9.22, 6.39, 34.43], [-9.33, 8.6, 33.38], [-7.29, 6.43, 31.94], [-9.3, 4.27, 45.03], [-9.3, 6.44, 44.04], [-7.3, 4.28, 42.84], [-9.31, 2.12, 41.62], [-9.3, 4.28, 40.45], [-7.31, 2.12, 39.24], [-9.3, 4.28, 38.02], [-9.31, 6.43, 36.86], [-7.3, 4.26, 35.65], [-9.21, 2.14, 34.4], [-9.12, 4.25, 33.18], [-7.29, 2.04, 31.85]], "largest_force_eV_per_A": 0.03}, "notes_on_the_results": {"warnings": ["The Fermi level has reached r²SCAN's own conduction band, whose carriers hold it back, so the barriers are less sure. The edges are read just behind the relaxed atoms.", "A negative barrier's size isn't reliable, since the edges were corrected after the charge had settled, and the k-mesh misses the band's extremum. It means that there is little or no barrier, and that the other is about the gap.", "The joined cell has rearranged, moving an atom of O in Zn₂SnO₄ by 2.2 Å, and another search could end elsewhere.", "The crystals have begun to react or mix, and the values include that. These atoms have lost at least half of their shortest bonds to their own crystal, and are bonded to the other: 1 O of Zn₂SnO₄ (from Zn to La)."]}, "run_times": ["structure search with the learned potential PET-MAD and D3 (296 atoms): 945 s on 16 vCPUs (Intel Xeon).", "r²SCAN+rVV10 potentials and edges of a bulk crystal in our DFT code (14 atoms): 10 s on 16 vCPUs (AMD EPYC).", "HSE06 band edges of a bulk crystal in our DFT code (14 atoms): 15 s on 16 vCPUs (AMD EPYC).", "r²SCAN+rVV10 relaxation of a slab in our DFT code, 5 runs (72 to 296 atoms): 106 to 2,192 s each on 16 vCPUs (AMD EPYC, Intel Xeon).", "r²SCAN+rVV10 single point of a slab in our DFT code, 2 runs (296 atoms): 274 to 361 s each on 60 vCPUs (AMD EPYC).", "r²SCAN+rVV10 single point of a slab in our DFT code, 3 runs (72 to 224 atoms): 85 to 380 s each on 16 vCPUs (AMD EPYC).", "r²SCAN+rVV10 relaxation of a slab in our DFT code, 4 runs (72 to 296 atoms): 233 to 13,141 s each on 16 vCPUs (AMD EPYC).", "r²SCAN+rVV10 single point of a slab in our DFT code (72 atoms): 477 s on 16 vCPUs (AMD EPYC).", "r²SCAN+rVV10 single point of a slab in our DFT code (296 atoms): 1,225 s on 60 vCPUs (AMD EPYC)."]}